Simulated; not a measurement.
{"series": "Wet etching by F⁻, with 3 further water molecules: Si–NHSiH₃, with NH₂ or SiH₃ on the centre", "what_changes": "the number of SiH₃ groups on the centre", "about": "These values are gathered from the members' own records, and the series may have further members that aren't given here. A pair of members is compared in the methods that have both. The methods disagree on it if two put it in opposite orders, each by more than any stated margin, and it's otherwise too close to tell if one is within that margin. Signs are counted likewise. A percentage is null where the mean size is within the margin. Agreement between methods doesn't show that they're right.", "quantities": [{"quantity": "the free-energy barrier at 25 °C, in kJ/mol, as the largest rise from the separate reactants, their complex or an intermediate", "methods_and_checks": ["Each cluster is a free molecule, whose name gives the bond that breaks after a dash, or as atoms 1 and 2 of its SMILES, and one step's rate isn't a film's etch rate. The functionals' values are def2-TZVPD single points by PySCF 2.15.1, in SMD water unless another continuum is named, on B3LYP-D4's structures, which a learned potential proposed, and with B3LYP-D4's vibrations. Any CCSD(T) is Psi4 1.11's DLPNO, with MP2's correction to the basis limit and ωB97M-V's solvation. The separate reactants are the cluster alone, and the etchant with its waters, each at 1 mol/L but for water, which is pure. Every method's barrier is along the path whose top is the lowest found by ωB97M-V, though it may start from a minimum beside that path, and every method's highest free energy is on that same path, which needn't be the lowest by the other methods. These calculations missed their check against measurements. ωB97M-V's barriers are 13 kJ/mol (17%) off on average for molecules in water, and order 49 of 53 clearly different pairs rightly, but its differences are about as far off as the measured ones are large. Against films' etch rates it's 27 kJ/mol (30%) off for Si, Ge and their compounds, and 44 (54%) too low for metals' oxides. It orders only 24 of 35 clear pairs of films rightly, and wrongly makes nitride faster than silica in dilute HF, and Ge slower than Si in H₂O₂."], "members": [{"member": "Si(NH₂)₃–NHSiH₃", "note": "Associative.", "ωB97M-V": 85.3, "PBE0-D3(BJ)": 85.6, "r²SCAN-D4": 77.5, "LC-ωPBE-D3(BJ)": 93.7, "CCSD(T)": 92.0, "ωB97M-V in C-PCM": 94.1}, {"member": "Si(SiH₃)(NH₂)₂–NHSiH₃", "note": "Associative. Its record lists a doubt.", "ωB97M-V": 76.7, "PBE0-D3(BJ)": 79.3, "r²SCAN-D4": 69.2, "LC-ωPBE-D3(BJ)": 85.4, "CCSD(T)": 84.4, "ωB97M-V in C-PCM": 83.8}, {"member": "Si(SiH₃)₂(NH₂)–NHSiH₃", "note": "Associative. Its record lists a doubt.", "ωB97M-V": 77.9, "PBE0-D3(BJ)": 83.2, "r²SCAN-D4": 70.7, "LC-ωPBE-D3(BJ)": 88.2, "ωB97M-V in C-PCM": 81.3}, {"member": "Si(SiH₃)₃–NHSiH₃", "note": "Associative. Its record lists a doubt.", "ωB97M-V": 74.0, "PBE0-D3(BJ)": 80.9, "r²SCAN-D4": 72.8, "LC-ωPBE-D3(BJ)": 82.9, "ωB97M-V in C-PCM": 79.0}], "agreement": {"margin": 4.0, "all methods": {"on_each_member's_sign": {"agree": 4, "disagree": 0}, "on_each_pair's_order": {"agree": 2, "disagree": 0, "too_close_to_tell": 4}}, "PBE0-D3(BJ) against ωB97M-V": {"on_each_member's_sign": {"agree": 4, "disagree": 0}, "on_each_pair's_order": {"agree": 2, "disagree": 0, "too_close_to_tell": 4}, "mean_difference": 3.77, "mean_absolute_difference_as_percent_of_the_mean_size": 4.8, "mean_absolute_difference_in_changes_between_members_as_percent_of_their_mean_size": 64.1}, "r²SCAN-D4 against ωB97M-V": {"on_each_member's_sign": {"agree": 4, "disagree": 0}, "on_each_pair's_order": {"agree": 3, "disagree": 0, "too_close_to_tell": 3}, "mean_difference": -5.93, "mean_absolute_difference_as_percent_of_the_mean_size": 7.6, "mean_absolute_difference_in_changes_between_members_as_percent_of_their_mean_size": 57.3}, "LC-ωPBE-D3(BJ) against ωB97M-V": {"on_each_member's_sign": {"agree": 4, "disagree": 0}, "on_each_pair's_order": {"agree": 3, "disagree": 0, "too_close_to_tell": 3}, "mean_difference": 9.08, "mean_absolute_difference_as_percent_of_the_mean_size": 11.6, "mean_absolute_difference_in_changes_between_members_as_percent_of_their_mean_size": 16.8}, "ωB97M-V in C-PCM against ωB97M-V": {"on_each_member's_sign": {"agree": 4, "disagree": 0}, "on_each_pair's_order": {"agree": 3, "disagree": 0, "too_close_to_tell": 3}, "mean_difference": 6.07, "mean_absolute_difference_as_percent_of_the_mean_size": 7.7, "mean_absolute_difference_in_changes_between_members_as_percent_of_their_mean_size": 52.1}, "CCSD(T) against ωB97M-V": {"on_each_member's_sign": {"agree": 2, "disagree": 0}, "on_each_pair's_order": {"agree": 1, "disagree": 0}, "mean_difference": 7.2, "mean_absolute_difference_as_percent_of_the_mean_size": 8.9, "mean_absolute_difference_in_changes_between_members_as_percent_of_their_mean_size": 11.6}}}, {"quantity": "the path's highest free energy above the separate reactants at 25 °C, in kJ/mol", "methods_and_checks": ["Each cluster is a free molecule, whose name gives the bond that breaks after a dash, or as atoms 1 and 2 of its SMILES, and one step's rate isn't a film's etch rate. The functionals' values are def2-TZVPD single points by PySCF 2.15.1, in SMD water unless another continuum is named, on B3LYP-D4's structures, which a learned potential proposed, and with B3LYP-D4's vibrations. Any CCSD(T) is Psi4 1.11's DLPNO, with MP2's correction to the basis limit and ωB97M-V's solvation. The separate reactants are the cluster alone, and the etchant with its waters, each at 1 mol/L but for water, which is pure. Every method's barrier is along the path whose top is the lowest found by ωB97M-V, though it may start from a minimum beside that path, and every method's highest free energy is on that same path, which needn't be the lowest by the other methods. These calculations missed their check against measurements. ωB97M-V's barriers are 13 kJ/mol (17%) off on average for molecules in water, and order 49 of 53 clearly different pairs rightly, but its differences are about as far off as the measured ones are large. Against films' etch rates it's 27 kJ/mol (30%) off for Si, Ge and their compounds, and 44 (54%) too low for metals' oxides. It orders only 24 of 35 clear pairs of films rightly, and wrongly makes nitride faster than silica in dilute HF, and Ge slower than Si in H₂O₂."], "members": [{"member": "Si(NH₂)₃–NHSiH₃", "ωB97M-V": 85.3, "PBE0-D3(BJ)": 85.6, "r²SCAN-D4": 77.5, "LC-ωPBE-D3(BJ)": 93.7, "CCSD(T)": 92.0, "ωB97M-V in C-PCM": 94.1}, {"member": "Si(SiH₃)(NH₂)₂–NHSiH₃", "ωB97M-V": 76.7, "PBE0-D3(BJ)": 79.3, "r²SCAN-D4": 69.2, "LC-ωPBE-D3(BJ)": 85.4, "CCSD(T)": 84.4, "ωB97M-V in C-PCM": 83.8}, {"member": "Si(SiH₃)₂(NH₂)–NHSiH₃", "ωB97M-V": 77.9, "PBE0-D3(BJ)": 83.2, "r²SCAN-D4": 70.7, "LC-ωPBE-D3(BJ)": 88.2, "ωB97M-V in C-PCM": 81.3}, {"member": "Si(SiH₃)₃–NHSiH₃", "ωB97M-V": 74.0, "PBE0-D3(BJ)": 80.9, "r²SCAN-D4": 72.8, "LC-ωPBE-D3(BJ)": 82.9, "ωB97M-V in C-PCM": 79.0}], "agreement": {"margin": 4.0, "all methods": {"on_each_member's_sign": {"agree": 4, "disagree": 0}, "on_each_pair's_order": {"agree": 2, "disagree": 0, "too_close_to_tell": 4}}, "PBE0-D3(BJ) against ωB97M-V": {"on_each_member's_sign": {"agree": 4, "disagree": 0}, "on_each_pair's_order": {"agree": 2, "disagree": 0, "too_close_to_tell": 4}, "mean_difference": 3.77, "mean_absolute_difference_as_percent_of_the_mean_size": 4.8, "mean_absolute_difference_in_changes_between_members_as_percent_of_their_mean_size": 64.1}, "r²SCAN-D4 against ωB97M-V": {"on_each_member's_sign": {"agree": 4, "disagree": 0}, "on_each_pair's_order": {"agree": 3, "disagree": 0, "too_close_to_tell": 3}, "mean_difference": -5.93, "mean_absolute_difference_as_percent_of_the_mean_size": 7.6, "mean_absolute_difference_in_changes_between_members_as_percent_of_their_mean_size": 57.3}, "LC-ωPBE-D3(BJ) against ωB97M-V": {"on_each_member's_sign": {"agree": 4, "disagree": 0}, "on_each_pair's_order": {"agree": 3, "disagree": 0, "too_close_to_tell": 3}, "mean_difference": 9.08, "mean_absolute_difference_as_percent_of_the_mean_size": 11.6, "mean_absolute_difference_in_changes_between_members_as_percent_of_their_mean_size": 16.8}, "ωB97M-V in C-PCM against ωB97M-V": {"on_each_member's_sign": {"agree": 4, "disagree": 0}, "on_each_pair's_order": {"agree": 3, "disagree": 0, "too_close_to_tell": 3}, "mean_difference": 6.07, "mean_absolute_difference_as_percent_of_the_mean_size": 7.7, "mean_absolute_difference_in_changes_between_members_as_percent_of_their_mean_size": 52.1}, "CCSD(T) against ωB97M-V": {"on_each_member's_sign": {"agree": 2, "disagree": 0}, "on_each_pair's_order": {"agree": 1, "disagree": 0}, "mean_difference": 7.2, "mean_absolute_difference_as_percent_of_the_mean_size": 8.9, "mean_absolute_difference_in_changes_between_members_as_percent_of_their_mean_size": 11.6}}}]}